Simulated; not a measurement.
{"formula": "FrGdZnSe3", "space_group": "Cmcm", "property": "Bader charges", "method": {"name": "r²SCAN+rVV10, with Bader's analysis of the density", "program": "our DFT code", "known_error": "In our tests on over 100 crystals, our DFT code's and VASP's mean charges of an element differed by 0.01 e in the median, and by about 0.3 e at most, in perchlorates, where our DFT code's match a calculation with all the electrons."}, "notes": ["A Bader charge is not an oxidation state: in a salt it's usually smaller, and in an alloy it also counts how the atoms share the space.", "Our own script averages the atoms' charges, and gives any maximum of the density on a bond between two like atoms of a non-metal or metalloid to those atoms.", "The values leave out spin–orbit coupling.", "The remaining notes are on the crystal's structure and ground state.", "Nearly all the compounds of Fr from which the hull is built are copies of like elements' compounds, so a missing competing phase is likelier than usual.", "The gap in r²SCAN+rVV10 is typically 20 to 30% too narrow, by our tests.", "With spin–orbit coupling a gap in r²SCAN+rVV10 is usually too narrow, so it needn't be nearer the real one than the gap without.", "r²SCAN+rVV10 can choose the wrong magnetic order, or give one to a crystal that really has none."], "caution": "The crystal's structure or ground state is in some doubt; see the notes after the results.", "structure": {"cell": {"a": 4.167, "b": 16.111, "c": 11.011}, "sites": [["Fr", "4c", 0, 0.26, 0.25], ["Gd", "4a", 0, 0, 0], ["Zn", "4c", 0, 0.5406, 0.25], ["Se", "4c", 0, 0.948, 0.25], ["Se", "8f", 0, 0.3825, 0.5602]], "relaxed_in": "r²SCAN+rVV10", "starting_structure": "a guess, made by putting other elements into another crystal's structure, with its cell estimated from like compounds, by learned potentials and a fit to DFT's volumes"}, "values": {"mean_charges_e": {"Fr": 0.82, "Gd": 1.86, "Zn": 0.73, "Se": -1.14}, "mean_basin_volumes_Å3": {"Fr": 42.0, "Gd": 17.2, "Zn": 14.4, "Se": 37.1}}, "ground_state": {"method": "r²SCAN+rVV10", "program": "our DFT code", "energy_above_hull_meV_per_atom": 0, "magnetic_order": "antiferromagnetic"}, "notes_on_the_results": {"notes": ["The remaining notes are on the crystal's structure and ground state.", "The ground state's band edges weren't searched for again with spin–orbit coupling, so its gap with that may be too wide."]}, "run_times": {"this_property": ["Our DFT code, r²SCAN+rVV10 single point with Bader charges (24 atoms, 72 k-points, spin-polarised): 6.2 min on 16 vCPUs (Intel Xeon)."]}}